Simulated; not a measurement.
{"formula": "Y2CuN", "space_group": "Cmcm", "property": "Bader charges", "method": {"name": "r²SCAN, with Bader's analysis of the density", "program": "our DFT code", "known_error": "In our tests on over 100 crystals, our DFT code's and VASP's mean charges of an element differed by 0.01 e in the median, and by about 0.3 e at most, in perchlorates, where our DFT code's match a calculation with all the electrons."}, "notes": ["A Bader charge is not an oxidation state: in a salt it's usually smaller, and in an alloy it also counts how the atoms share the space.", "Our own script averages the atoms' charges, and gives any maximum of the density on a bond between two like atoms of a non-metal or metalloid to those atoms.", "Electrons between the atoms, as in an electride, count as an atom's unless the density has a maximum there."], "caution": "The crystal's structure or ground state is in some doubt; see the notes after the results.", "structure": {"cell": {"a": 3.509, "b": 16.967, "c": 4.822}, "sites": [["Y", "4c", 0, 0.0911, 0.25], ["Y", "4c", 0, 0.2939, 0.25], ["Cu", "4c", 0, 0.4639, 0.25], ["N", "4c", 0, 0.698, 0.25]], "relaxed_in": "r²SCAN", "starting_structure": "a guess, made by putting other elements into a known structure and scaling its cell"}, "values": {"mean_charges_e": {"Y": 1.65, "Cu": -1.3, "N": -2.01}, "mean_basin_volumes_Å3": {"Y": 15.7, "Cu": 23.9, "N": 16.4}}, "ground_state": {"method": "r²SCAN", "program": "our DFT code", "energy_above_hull_meV_per_atom": 112, "magnetic_order": "ferromagnetic", "kind_of_order_is_decided_in_this_method": false}, "notes_on_the_results": {"notes": ["The remaining notes are on the crystal's structure and ground state.", "The magnetic order is undecided, since the lowest states are too close to rank with confidence. DFT often gives a metal weak moments that the real one lacks, so this one's may not be real."]}, "run_times": {"this_property": ["Our DFT code, r²SCAN single point with Bader charges (8 atoms, 640 k-points, spin-polarised): 32 s on 16 vCPUs (AMD EPYC)."]}}